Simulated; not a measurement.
{"series": "Adsorption of SiHCl3 on rutile TiO₂(110)", "what_changes": "how the surface is ended", "about": "These values are gathered from the members' own records, and the series may have further members that aren't given here. A pair of members is compared in the methods that have both. The methods disagree on it if two put it in opposite orders, each by more than any stated margin, and it's otherwise too close to tell if one is within that margin. Signs are counted likewise. A percentage is null where the mean size is within the margin. Agreement between methods doesn't show that they're right.", "quantities": [{"quantity": "adsorption energy, in eV", "methods_and_checks": ["Plane-wave PAW DFT, with one adsorbate in a periodic slab's cell. A learned potential proposed the poses, r²SCAN+rVV10 relaxed the best, and the other functionals took its lowest structure, which they relaxed again on metals and left as it was elsewhere, so another form may be lower in them. Each value is for the lowest structure found in which the adsorbate stays whole, counted from the clean slab and the free adsorbate, and is negative for binding. A member that reacted in every start, or in effect in its lowest structure, is missing. Reactions weren't searched for and no barrier was calculated, so a member with no remark on a lower product may be only metastable too. Members can also differ in their cell, as each one's coverage shows, and unlike surfaces in their slab's thickness and in how fully they're ended."], "members": [{"member": "bare rutile TiO₂(110)", "note": "0.9 per nm²; Cl bonded to the surface's Ti at 2.90 Å; the search also met a lower product of a reaction, at -2.07 eV in r²SCAN+rVV10; its class is unchecked against measurements", "r²SCAN+rVV10": -0.82, "rev-vdW-DF2": -0.67, "RPBE-D3": -0.66, "HSE06-D3": -0.99, "ωB97M-V": -0.89}, {"member": "chlorinated rutile TiO₂(110), with 2.6 terminal Cl and 2.6 bridging Cl per nm²", "note": "0.9 per nm²; H partly bonded to the surface's Ti at 2.32 Å; its class is unchecked against measurements", "r²SCAN+rVV10": -0.65, "rev-vdW-DF2": -0.53, "RPBE-D3": -0.53, "HSE06-D3": -0.87, "ωB97M-V": -0.75}, {"member": "fluorinated rutile TiO₂(110), with 5.2 terminal F and 5.2 bridging F per nm²", "note": "0.9 per nm²; no bond to the surface; counted from a metastable form of the clean slab; the search also met a lower product of a reaction, at -1.85 eV in r²SCAN+rVV10; that product may have a partly filled band, so its energy may depend more than usual on the coverage; its class is unchecked against measurements; its own record has a doubt", "r²SCAN+rVV10": -0.37, "rev-vdW-DF2": -0.29, "RPBE-D3": -0.34, "HSE06-D3": -0.51, "ωB97M-V": -0.39}], "agreement": {"margin": 0.05, "all methods": {"on_each_member's_sign": {"agree": 3, "disagree": 0}, "on_each_pair's_order": {"agree": 3, "disagree": 0}}, "rev-vdW-DF2 against r²SCAN+rVV10": {"on_each_member's_sign": {"agree": 3, "disagree": 0}, "on_each_pair's_order": {"agree": 3, "disagree": 0}, "mean_difference": 0.117, "mean_absolute_difference_as_percent_of_the_mean_size": 19.0, "mean_absolute_difference_in_changes_between_members_as_percent_of_their_mean_size": 15.6}, "RPBE-D3 against r²SCAN+rVV10": {"on_each_member's_sign": {"agree": 3, "disagree": 0}, "on_each_pair's_order": {"agree": 3, "disagree": 0}, "mean_difference": 0.103, "mean_absolute_difference_as_percent_of_the_mean_size": 16.8, "mean_absolute_difference_in_changes_between_members_as_percent_of_their_mean_size": 28.9}, "HSE06-D3 against r²SCAN+rVV10": {"on_each_member's_sign": {"agree": 3, "disagree": 0}, "on_each_pair's_order": {"agree": 3, "disagree": 0}, "mean_difference": -0.177, "mean_absolute_difference_as_percent_of_the_mean_size": 28.8, "mean_absolute_difference_in_changes_between_members_as_percent_of_their_mean_size": 17.8}, "ωB97M-V against r²SCAN+rVV10": {"on_each_member's_sign": {"agree": 3, "disagree": 0}, "on_each_pair's_order": {"agree": 3, "disagree": 0}, "mean_difference": -0.0633, "mean_absolute_difference_as_percent_of_the_mean_size": 10.3, "mean_absolute_difference_in_changes_between_members_as_percent_of_their_mean_size": 17.8}}}]}